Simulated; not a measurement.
{"series": "Ordered monolayers: R = benzyl; bare Ag(111); 3.47 molecules per nm²", "what_changes": "the head", "about": "These values are gathered from the members' own records, and the series may have further members that aren't given here. A pair of members is compared in the methods that have both. The methods disagree on it if two put it in opposite orders, each by more than any stated margin, and it's otherwise too close to tell if one is within that margin. Signs are counted likewise. A percentage is null where the mean size is within the margin. Agreement between methods doesn't show that they're right.", "quantities": [{"quantity": "the energy of the equation, per molecule, in eV", "methods_and_checks": ["Plane-wave PAW DFT in VASP 6.6.1, at 0 K with no vibrations. rev-vdW-DF2 relaxed the structures, and r²SCAN+rVV10, optB88-vdW and BEEF-vdW are single points on those. These calculations missed our marks against measured monolayers, as their changes of work function are off by 69 to 87%, mostly too negative, and their energies are unchecked. A second, harder search of 55 random layers found a packing over 0.1 eV lower for 3 of them, by up to 0.3 eV (16%). It moved their changes of work function, which depend strongly on the packing, by about 0.14 eV (12%) on average, and by up to 1.6 eV."], "members": [{"member": "R–COOH → RCOO* + ½ H₂", "rev-vdW-DF2": -0.71, "r²SCAN+rVV10": -0.97, "optB88-vdW": -0.98, "BEEF-vdW": -0.41}, {"member": "R–PO(OH)₂ → RPO₃H* + ½ H₂", "rev-vdW-DF2": -1.48, "r²SCAN+rVV10": -1.79, "optB88-vdW": -1.78, "BEEF-vdW": -1.0}, {"member": "R–SH → RS* + ½ H₂", "rev-vdW-DF2": -1.01, "r²SCAN+rVV10": -1.22, "optB88-vdW": -1.16, "BEEF-vdW": -0.5}], "agreement": {"margin": 0.1, "all methods": {"on_each_member's_sign": {"agree": 3, "disagree": 0}, "on_each_pair's_order": {"agree": 2, "disagree": 0, "too_close_to_tell": 1}}, "r²SCAN+rVV10 against rev-vdW-DF2": {"on_each_member's_sign": {"agree": 3, "disagree": 0}, "on_each_pair's_order": {"agree": 3, "disagree": 0}, "mean_difference": -0.26, "mean_absolute_difference_as_percent_of_the_mean_size": 24.4, "mean_absolute_difference_in_changes_between_members_as_percent_of_their_mean_size": 13.0}, "optB88-vdW against rev-vdW-DF2": {"on_each_member's_sign": {"agree": 3, "disagree": 0}, "on_each_pair's_order": {"agree": 3, "disagree": 0}, "mean_difference": -0.24, "mean_absolute_difference_as_percent_of_the_mean_size": 22.5, "mean_absolute_difference_in_changes_between_members_as_percent_of_their_mean_size": 19.5}, "BEEF-vdW against rev-vdW-DF2": {"on_each_member's_sign": {"agree": 3, "disagree": 0}, "on_each_pair's_order": {"agree": 2, "disagree": 0, "too_close_to_tell": 1}, "mean_difference": 0.43, "mean_absolute_difference_as_percent_of_the_mean_size": 40.3, "mean_absolute_difference_in_changes_between_members_as_percent_of_their_mean_size": 27.3}}}, {"quantity": "the change of work function, in eV", "methods_and_checks": ["Plane-wave PAW DFT in VASP 6.6.1, at 0 K with no vibrations. rev-vdW-DF2 relaxed the structures, and r²SCAN+rVV10, optB88-vdW and BEEF-vdW are single points on those. These calculations missed our marks against measured monolayers, as their changes of work function are off by 69 to 87%, mostly too negative, and their energies are unchecked. A second, harder search of 55 random layers found a packing over 0.1 eV lower for 3 of them, by up to 0.3 eV (16%). It moved their changes of work function, which depend strongly on the packing, by about 0.14 eV (12%) on average, and by up to 1.6 eV."], "members": [{"member": "R–COOH → RCOO* + ½ H₂", "rev-vdW-DF2": -0.26, "r²SCAN+rVV10": -0.21, "optB88-vdW": -0.2, "BEEF-vdW": -0.06}, {"member": "R–PO(OH)₂ → RPO₃H* + ½ H₂", "rev-vdW-DF2": -0.56, "r²SCAN+rVV10": -0.5, "optB88-vdW": -0.48, "BEEF-vdW": -0.35}, {"member": "R–SH → RS* + ½ H₂", "rev-vdW-DF2": -0.89, "r²SCAN+rVV10": -0.85, "optB88-vdW": -0.85, "BEEF-vdW": -0.69}], "agreement": {"margin": 0.3, "all methods": {"on_each_member's_sign": {"agree": 2, "disagree": 0, "too_close_to_tell": 1}, "on_each_pair's_order": {"agree": 2, "disagree": 0, "too_close_to_tell": 1}}, "r²SCAN+rVV10 against rev-vdW-DF2": {"on_each_member's_sign": {"agree": 2, "disagree": 0, "too_close_to_tell": 1}, "on_each_pair's_order": {"agree": 2, "disagree": 0, "too_close_to_tell": 1}, "mean_difference": 0.05, "mean_absolute_difference_as_percent_of_the_mean_size": 8.8, "mean_absolute_difference_in_changes_between_members_as_percent_of_their_mean_size": 3.2}, "optB88-vdW against rev-vdW-DF2": {"on_each_member's_sign": {"agree": 2, "disagree": 0, "too_close_to_tell": 1}, "on_each_pair's_order": {"agree": 2, "disagree": 0, "too_close_to_tell": 1}, "mean_difference": 0.06, "mean_absolute_difference_as_percent_of_the_mean_size": 10.5, "mean_absolute_difference_in_changes_between_members_as_percent_of_their_mean_size": 6.3}, "BEEF-vdW against rev-vdW-DF2": {"on_each_member's_sign": {"agree": 2, "disagree": 0, "too_close_to_tell": 1}, "on_each_pair's_order": {"agree": 2, "disagree": 0, "too_close_to_tell": 1}, "mean_difference": 0.203, "mean_absolute_difference_as_percent_of_the_mean_size": 35.7, "mean_absolute_difference_in_changes_between_members_as_percent_of_their_mean_size": 1.6}}}]}